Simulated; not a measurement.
{"material": "R-3m MoB₂(01-12) on I4₁/amd YVO₄(100)", "family": "metals on semiconductors and insulators", "design": {"substrate": "YVO4", "film": "MoB2", "fit": 1}, "method": "One abrupt interface between two stoichiometric slabs in vacuum, at 0 K, with the film strained to the substrate. Indices are on the axes of each space group's standard setting. Each crystal was relaxed beforehand in r²SCAN+rVV10 in VASP. The learned potential PET-MAD ranked its faces and endings, and with D3 chose the arrangement, and but for magnetic metals and some other magnets set the film's thinning and inner displacements and each slab's far face, which DFT holds as they are. r²SCAN+rVV10 in our DFT code (PAW, 480 eV, dipole correction) relaxed up to 6 Å on each side of the interface, and the same atoms of each slab alone, for up to three pairs of endings. The values are those of the pair with the highest work of separation less the cost of its two cuts, which is the potential's less what the bare slabs gain in DFT. Band edges are those of the unstrained bulk crystals in HSE06, plus any spin–orbit shift from r²SCAN in VASP, lined up by the atoms' potentials in each slab's middle, and followed to the interface along any field there.", "check_against_measurements": {"summary": "The barriers were compared with published measurements on 249 pairs, whatever face was measured and with a pair's two barriers related by its measured gap, and were 0.45 eV off for electrons and 0.53 for holes (root mean square), with the largest misses on wide gaps. Their differences between two substrates under one metal beat predicting none, though for electrons only narrowly without the gaps of over 5 eV, but those between two metals on one substrate didn't: they were 0.44 eV off against 0.38, though 70% of those measured at 0.2 eV or more had the right sign. The works were compared with those of 62 pairs, mostly from liquid drops on ceramics or glass and then raised by 28% (the median by which the solid metals' calculated surface energies exceed their liquids' measured surface tensions), and were 0.76 J/m² too high on average, most of all on nitrides, SiC and diamond, and their differences were worse than predicting none (1.04 against 0.54 J/m²). The dipole is unchecked. Where two metals' barriers were calculated to differ by 0.65 eV or more, the measured difference was typically a third of that, so a ranking of metals is the calculation's, and may not hold in real contacts. The 25 electron barriers that were calculated at 0.6 eV or less, with 1.5 eV or more for holes, were 0.5 eV too low on average. About a fifth of the library was added after this comparison: most of its magnets, ordered alloys and semimetals, every crystal of over 24 atoms, and those with Pr, Nd or a noble gas. Eleven electron barriers with those metals, seven of them Cr's, were then 0.77 eV off, or 0.43 without Cr on BN, which was 2.2 eV too low. Three more were stopped unfinished.", "properties": {"electron barrier": {"bar": "missed, with an error in a change of substrate of 0.63 eV, against a bar of 0.40 and 1.31 for predicting no change", "least_change_taken_as_resolved": "0.65 eV"}, "hole barrier": {"bar": "missed, with an error in a change of substrate of 0.80 eV, against a bar of 0.40 and 1.71 for predicting no change", "least_change_taken_as_resolved": "0.8 eV"}}, "failed": {"a barrier's change between two metals on one substrate": "an error of 0.44 eV, against a bar of 0.40 and 0.38 for predicting no change", "work of separation": "an error in a change of 1.04 J/m², against a bar of 0.45 and 0.54 for predicting no change"}}, "known_limit": "Against measurements of liquid metals on crystals with a gap, this method's works of separation did worse than predicting no change. They are those of ideal, clean faces, and can be many times the measured ones, above all on diamond, SiC and nitrides. Our DFT code often warns that a k-mesh, which is shifted off Γ, lacks the crystal's symmetry. For 107 bulk crystals with that warning, the HSE06 gaps were within 0.1 eV of VASP's. Its effect on the slabs is untested.", "warnings": ["Nothing tests how far the two crystals would react in time, or whether this interface could be grown. Other faces, endings or oxygen contents can give very different values."], "caution": "Some of these results are doubtful; see the notes after them.", "substrate": {"formula": "YVO4", "space_group": "I4_1/amd", "lattice_lengths_A": [7.104, 7.104, 6.284], "face": "(100)", "cells_in_the_ending": 1, "outer_planes_before_relaxing": "O₂, Y₂V₂O₄ at 1.3 Å, O₂ at 2.6 Å", "on_the_relaxed_bare_face": "each element's outermost atom lies at a depth of 0.0 Å for O, 1.2 Å for V and 1.3 Å for Y", "hse06_gap_eV": 4.45, "r2scan_rvv10_gap_without_spin_orbit_coupling_eV": 3.3, "spin_orbit_coupling_included": true, "bare_ionisation_energy_eV": 8.65, "bare_electron_affinity_eV": 4.2}, "film": {"formula": "MoB2", "space_group": "R-3m", "lattice_lengths_A": [3.009, 3.009, 20.905], "face": "(01-12)", "cells_in_the_ending": 1, "outer_planes_before_relaxing": "Mo, B₂ at 0.5 Å, B₂ at 1.3 Å, Mo at 1.8 Å", "on_the_relaxed_bare_face": "each element's outermost atom lies at a depth of 0.0 Å for Mo and 0.2 Å for B", "note": "The lattice lengths are the unstrained crystal's, and the bare levels the strained film's.", "bare_work_function_eV": 4.22}, "fit": "2 cells of MoB₂(01-12) on 1 of YVO₄(100), with [2-1-10] along [001], in 44.6 Å² and 132 atoms; the film is strained by +4.4% and −1.1% in the plane and −0.6% along its normal", "values": {"electron_barrier_eV": 0.37, "hole_barrier_eV": 4.08, "work_of_separation_J_per_m2": 1.6, "shortest_distance_across_A": 1.44, "interface_dipole_eV": -0.35}, "standard_errors": {"electron_barrier_eV": 0.2, "hole_barrier_eV": 0.2, "interface_dipole_eV": 0.2}, "definitions": {"electron_barrier_eV": "The substrate's conduction edge less the Fermi level.", "hole_barrier_eV": "The Fermi level less the substrate's valence edge.", "work_of_separation_J_per_m2": "The energy to part the interface into two relaxed slabs, with the film still strained.", "shortest_distance_across_A": "The shortest distance between an atom of the substrate and one of the film.", "interface_dipole_eV": "How far joining raises the film's levels against the substrate's, from where a common vacuum level puts them.", "standard_errors": "Rough allowances for tied endings, a field in a slab, charge in r²SCAN's bands or a semimetal's gap on the k-mesh. They aren't statistical, and leave out the method's own error."}, "search": ["the learned potential PET-MAD, with D3's dispersion, relaxed 32 placings, and has a work of separation of 1.56 J/m² for this one", "YVO₄ ends, before relaxing and in one cell of its face, in O₂, Y₂V₂O₄ at 1.3 Å, O₂ at 2.6 Å", "MoB₂ ends, before relaxing and in one cell of its face, in Mo, B₂ at 0.5 Å, B₂ at 1.3 Å, Mo at 1.8 Å"], "other_endings": [], "bonding": "shortest distance across 1.44 Å (B–O, the film's atom first); contacts within 1.17 times their covalent radii and 0.7 Å of both atoms' shortest: B–O 4.5 per nm² at 1.44–1.48 Å, Mo–O 4.5 per nm² at 2.12–2.23 Å, B–Y 2.2 per nm² at 3.02 Å", "structure": {"cell_A": [[6.284, 0.0, 0.0], [0.0, 7.104, 0.0], [0.0, 0.0, 46.08]], "symbols": "O O Y Y V V O O O O O O O O Y Y V V O O O O O O O O Y Y V V O O O O O O O O Y Y V V O O O O O O O O Y Y V V O O O O O O O O Y Y V V O O O O O O Mo B B B B Mo Mo B B B B Mo Mo B B B B Mo Mo B B B B Mo Mo B B B B Mo Mo B B B B Mo Mo B B B B Mo Mo B B B B Mo Mo B B B B Mo Mo B B B B Mo", "substrate_atoms": 72, "positions_from_the_learned_potential_A": [[5.12, 3.55, 6.58], [5.88, 0.0, 6.58], [1.53, 7.1, 7.91], [3.18, 3.55, 7.91], [6.28, 3.55, 7.77], [4.73, 7.1, 7.77], [1.14, 2.25, 7.71], [3.58, 1.3, 7.72], [1.14, 4.85, 7.71], [3.58, 5.8, 7.71], [5.78, 7.1, 9.15], [5.22, 3.55, 9.15], [2.04, 7.1, 10.08], [2.68, 3.55, 10.08], [4.73, 3.55, 11.37], [6.27, 7.1, 11.37], [3.14, 7.1, 11.4], [1.58, 3.55, 11.39], [4.23, 5.8, 11.4], [0.48, 4.86, 11.4], [4.23, 1.31, 11.4], [0.49, 2.24, 11.4], [2.67, 3.55, 12.7], [2.05, 0.0, 12.7], [5.19, 3.55, 13.62], [5.81, 0.0, 13.62], [1.57, 0.0, 14.94], [3.14, 3.55, 14.94], [0.0, 3.55, 14.94], [4.71, 0.0, 14.94], [1.09, 2.24, 14.94], [3.62, 1.31, 14.94], [1.09, 4.87, 14.94], [3.62, 5.79, 14.94], [5.81, 0.0, 16.25], [5.19, 3.55, 16.25], [2.05, 0.0, 17.18], [2.67, 3.55, 17.18], [4.71, 3.55, 18.49], [0.0, 0.0, 18.49], [3.14, 0.0, 18.49], [1.57, 3.55, 18.49], [4.24, 5.79, 18.49], [0.48, 4.87, 18.49], [4.24, 1.31, 18.49], [0.48, 2.24, 18.49], [2.67, 3.55, 19.8], [2.05, 0.0, 19.8], [5.19, 3.55, 20.73], [5.81, 0.0, 20.73], [1.59, 0.01, 22.04], [3.15, 3.55, 21.97], [0.01, 3.54, 22.02], [4.71, 0.01, 22.02], [1.11, 2.25, 22.02], [3.6, 1.3, 22.03], [1.08, 4.87, 22.09], [3.63, 5.79, 22.11], [5.85, 0.07, 23.31], [5.2, 3.46, 23.35], [2.02, 0.18, 24.54], [2.69, 3.52, 24.25], [4.71, 3.66, 25.5], [6.13, 0.03, 25.46], [3.03, 0.04, 25.95], [1.57, 3.63, 25.53], [4.2, 5.9, 25.67], [0.38, 4.85, 25.38], [4.24, 1.43, 25.9], [0.63, 2.21, 25.86], [2.78, 3.98, 26.79], [1.43, 6.76, 27.04], [5.85, 0.57, 39.5], [1.13, 6.08, 39.22], [5.85, 2.67, 38.76], [1.13, 1.96, 38.52], [5.85, 5.7, 38.57], [1.14, 4.14, 37.88], [1.14, 0.02, 37.14], [5.85, 5.45, 36.72], [1.14, 2.15, 36.58], [5.85, 1.34, 35.93], [1.14, 5.2, 35.87], [5.85, 3.5, 35.41], [5.85, 6.49, 34.64], [1.14, 4.8, 34.18], [5.85, 1.53, 34.1], [4.28, 0.7, 33.42], [5.85, 4.54, 33.35], [1.14, 2.85, 32.89], [4.28, 5.85, 32.13], [5.85, 4.15, 31.66], [1.14, 0.91, 31.61], [5.86, 0.07, 30.93], [4.27, 3.89, 30.81], [5.86, 2.22, 30.39], [5.84, 5.21, 29.65], [1.12, 3.64, 29.01], [5.87, 0.27, 29.07], [4.27, 6.65, 28.73], [5.83, 3.28, 28.35], [1.09, 1.63, 27.98], [2.71, 0.57, 39.5], [4.28, 6.08, 39.22], [2.71, 2.67, 38.76], [4.28, 1.96, 38.52], [2.71, 5.7, 38.57], [4.28, 4.14, 37.88], [4.28, 0.02, 37.14], [2.71, 5.45, 36.72], [4.28, 2.15, 36.58], [2.71, 1.34, 35.93], [4.28, 5.2, 35.87], [2.71, 3.5, 35.41], [2.71, 6.49, 34.64], [4.28, 4.8, 34.18], [2.71, 1.53, 34.1], [1.14, 0.7, 33.42], [2.71, 4.54, 33.35], [4.28, 2.85, 32.89], [1.13, 5.85, 32.13], [2.71, 4.14, 31.67], [4.28, 0.91, 31.6], [2.71, 0.09, 30.98], [1.14, 3.9, 30.81], [2.69, 2.22, 30.39], [2.72, 5.23, 29.7], [4.26, 3.59, 29.04], [2.69, 0.3, 29.19], [1.22, 6.57, 28.49], [2.69, 3.49, 28.16], [4.26, 1.55, 28.03]], "relaxed_positions_A": [[5.12, 3.55, 6.58], [5.88, 0.0, 6.58], [1.53, 7.1, 7.91], [3.18, 3.55, 7.91], [6.28, 3.55, 7.77], [4.73, 7.1, 7.77], [1.14, 2.25, 7.71], [3.58, 1.3, 7.72], [1.14, 4.85, 7.71], [3.58, 5.8, 7.71], [5.78, 7.1, 9.15], [5.22, 3.55, 9.15], [2.04, 7.1, 10.08], [2.68, 3.55, 10.08], [4.73, 3.55, 11.37], [6.27, 7.1, 11.37], [3.14, 7.1, 11.4], [1.58, 3.55, 11.39], [4.23, 5.8, 11.4], [0.48, 4.86, 11.4], [4.23, 1.31, 11.4], [0.49, 2.24, 11.4], [2.67, 3.55, 12.7], [2.05, 0.0, 12.7], [5.19, 3.55, 13.62], [5.81, 0.0, 13.62], [1.57, 0.0, 14.94], [3.14, 3.55, 14.94], [0.0, 3.55, 14.94], [4.71, 0.0, 14.94], [1.09, 2.24, 14.94], [3.62, 1.31, 14.94], [1.09, 4.87, 14.94], [3.62, 5.79, 14.94], [5.81, 0.0, 16.25], [5.19, 3.55, 16.25], [2.05, 0.0, 17.18], [2.67, 3.55, 17.18], [4.71, 3.55, 18.49], [0.0, 0.0, 18.49], [3.14, 0.0, 18.49], [1.57, 3.55, 18.49], [4.24, 5.79, 18.49], [0.48, 4.87, 18.49], [4.24, 1.31, 18.49], [0.48, 2.24, 18.49], [2.67, 3.55, 19.8], [2.05, 0.0, 19.8], [5.19, 3.55, 20.73], [5.81, 0.0, 20.73], [1.6, 0.0, 22.11], [3.14, 3.54, 22.03], [0.01, 3.54, 22.02], [4.71, 0.0, 22.02], [1.1, 2.24, 22.0], [3.6, 1.3, 22.02], [1.09, 4.86, 22.08], [3.63, 5.78, 22.11], [5.83, 0.07, 23.31], [5.19, 3.46, 23.33], [2.0, 0.15, 24.5], [2.69, 3.36, 24.28], [4.73, 3.64, 25.5], [6.14, -0.06, 25.48], [3.05, 0.02, 25.88], [1.59, 3.52, 25.58], [4.21, 5.89, 25.51], [0.42, 4.77, 25.36], [4.24, 1.38, 25.9], [0.51, 2.15, 25.79], [2.83, 4.1, 26.76], [1.46, 6.77, 27.01], [5.86, 0.63, 39.48], [1.14, 6.14, 39.2], [5.86, 2.73, 38.75], [1.14, 2.02, 38.5], [5.86, 5.76, 38.55], [1.15, 4.2, 37.86], [1.14, 0.08, 37.12], [5.86, 5.5, 36.71], [1.14, 2.21, 36.56], [5.86, 1.39, 35.91], [1.15, 5.26, 35.86], [5.86, 3.56, 35.39], [5.86, 6.54, 34.62], [1.14, 4.86, 34.16], [5.86, 1.59, 34.09], [4.29, 0.76, 33.41], [5.86, 4.6, 33.34], [1.15, 2.91, 32.87], [4.3, 5.9, 32.11], [5.86, 4.18, 31.64], [1.15, 0.95, 31.57], [5.87, 0.13, 30.91], [4.29, 3.93, 30.79], [5.89, 2.27, 30.33], [5.86, 5.24, 29.63], [1.14, 3.68, 28.94], [5.87, 0.3, 29.01], [4.26, 6.65, 28.64], [5.84, 3.31, 28.29], [1.12, 1.66, 27.88], [2.72, 0.63, 39.48], [4.29, 6.14, 39.2], [2.71, 2.73, 38.75], [4.28, 2.02, 38.5], [2.71, 5.76, 38.55], [4.29, 4.2, 37.86], [4.29, 0.08, 37.12], [2.72, 5.5, 36.71], [4.29, 2.21, 36.56], [2.71, 1.39, 35.91], [4.29, 5.26, 35.86], [2.72, 3.56, 35.39], [2.72, 6.54, 34.62], [4.29, 4.86, 34.16], [2.72, 1.59, 34.09], [1.14, 0.76, 33.41], [2.72, 4.6, 33.34], [4.29, 2.91, 32.87], [1.14, 5.9, 32.1], [2.72, 4.18, 31.66], [4.29, 0.95, 31.57], [2.72, 0.14, 30.96], [1.15, 3.95, 30.77], [2.7, 2.25, 30.38], [2.72, 5.22, 29.69], [4.27, 3.6, 29.01], [2.71, 0.33, 29.16], [1.23, 6.61, 28.46], [2.7, 3.52, 28.06], [4.25, 1.58, 28.0]], "largest_force_eV_per_A": 0.047}, "notes_on_the_results": {"warnings": ["The Fermi level has reached r²SCAN's own conduction band, whose carriers hold it back, so the barriers are less sure. The edges are read just behind the relaxed atoms."]}, "run_times": ["structure search with the learned potential PET-MAD and D3 (132 atoms): 400 s on 16 vCPUs (AMD EPYC).", "r²SCAN+rVV10 potentials and edges of a bulk crystal in our DFT code (12 atoms): 9 s on 16 vCPUs (AMD EPYC).", "HSE06 band edges of a bulk crystal in our DFT code (12 atoms): 21 s on 16 vCPUs (Intel Xeon).", "r²SCAN+rVV10 relaxation of a slab in our DFT code, 3 runs (60 to 132 atoms): 52 to 570 s each on 16 vCPUs (AMD EPYC, Intel Xeon).", "r²SCAN+rVV10 single point of a slab in our DFT code, 3 runs (60 to 132 atoms): 51 to 344 s each on 16 vCPUs (Intel Xeon)."]}